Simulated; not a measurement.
{"formula": "Zr6SnO2F22", "space_group": "P6_3mc", "property": "effective masses", "method": {"name": "r²SCAN without spin–orbit coupling or phonons, as the bare bands' conductivity masses, averaged over each edge's carriers at 300 K", "program": "The DFT code and BoltzTraP2 26.3.1"}, "notes": ["A carrier's mass is the harmonic mean over directions.", "The distance to the next band is the least at one k-point, among the states within 0.1 eV of the edge.", "A density-of-states mass gives the effective density of states at 300 K, and can lie under the conductivity mass where a band isn't parabolic.", "Values are capped at 50 mₑ. A heavier mass is only rough, and the interpolation's noise can make it far too light.", "Coordinates of k are in the reciprocal axes of the conventional cell.", "The remaining notes are on the crystal's structure and ground state.", "The gap of a halide in r²SCAN is typically 25 to 35% too narrow, by our tests."], "caution": "Some of these results are doubtful; see the notes after them.", "structure": {"cell": {"a": 7.523, "c": 15.047}, "sites": [["Zr", "6c", 0.1717, 0.8283, 0], ["Zr", "6c", 0.18, 0.82, 0.2771], ["Sn", "2b", "1/3", "2/3", 0.6166], ["O", "2b", "1/3", "2/3", 0.3075], ["O", "2b", "1/3", "2/3", 0.9838], ["F", "2a", 0, 0, 0.4331], ["F", "6c", 0.1131, 0.8869, 0.7454], ["F", "6c", 0.1231, 0.8769, 0.5527], ["F", "6c", 0.1967, 0.8033, 0.1388], ["F", "6c", 0.4873, 0.5127, 0.5362], ["F", "6c", 0.4969, 0.5031, 0.7408], ["F", "12d", 0.0021, 0.3308, 0.3903]], "relaxed_in": "r²SCAN", "starting_structure": "a guess, made by putting other elements into another crystal's structure, and relaxing or resizing it with learned potentials"}, "values": {"electron_mass_mₑ": 29, "electron_masses_by_direction_mₑ": {"in the ab plane": 45, "along c": 17}, "electron_density_of_states_mass_mₑ": 24, "effective_density_of_conduction_states_at_300_K_per_cm3": 2.9e+21, "conduction_bottom_at": "near k = (0.5, 0, 0.33)", "distance_to_the_next_conduction_band_eV": 0.0, "hole_mass_mₑ": 21, "hole_masses_by_direction_mₑ": {"in the ab plane": 15, "along c": "over 50"}, "hole_density_of_states_mass_mₑ": 20, "effective_density_of_valence_states_at_300_K_per_cm3": 2.3e+21, "valence_top_at": "K", "distance_to_the_next_valence_band_eV": 0.0}, "ground_state": {"method": "r²SCAN", "program": "dft", "energy_above_hull_meV_per_atom": 0, "magnetic_order": "none"}, "notes_on_the_results": {"notes": ["The valence band comes within 0.02 eV of its top at a point near k = (0.5, 0, 0.33) too.", "Holes, whose edge lies at K: 14.6 mₑ in the ab plane and 110 along c, with a harmonic mean of 20.6. Their band comes within 0.02 eV of that edge at a point near k = (0.5, 0, 0.33), where the gap counts as direct. Their density-of-states mass, with all bands and valleys, is 20.2 mₑ. Two bands meet at the edge, to within 5 meV.", "The interpolation failed our checks on a uniform k-mesh of 108 points, so these masses are from one of 256, with any finer points near the band edges."], "on_the_method": {"known_error": "We have no test on bands as narrow as its electrons' and holes', whose masses depend strongly on the functional, and whose real carriers often hop as small polarons."}}, "run_times": {"this_property": ["r²SCAN single point with band energies, 9 runs (62 atoms, 18 k-points): from 26 s (bands at 14 k-points) to 6.2 min (bands at 320 k-points) on 16 vCPUs, summing to 30 min.", "r²SCAN single point with band energies, 2 runs (62 atoms, 18 k-points, bands at 1 k-point): 37 to 39 s each on 4 vCPUs (Intel Xeon).", "BoltzTraP2, band interpolation and Boltzmann transport, 2 runs (62 atoms, 12 bands): 4 s (48 irreducible k-points) and 5 s (218 irreducible k-points) on 4 vCPUs (AMD EPYC).", "Together these used 8.0 vCPU-hours."]}}